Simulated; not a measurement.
{"formula": "Ca2PtGa10", "space_group": "I4/mmm", "property": "orbital make-up of the electronic states", "method": {"name": "r²SCAN, with Löwdin's projections of the states", "program": "our DFT code", "known_error": "In our tests on 61 crystals, our DFT code and VASP agreed within 0.05 eV on a centre and 1 point on a share nine times in ten, but another choice of orbitals often changes a share by 10 to 60% of itself, and typically moves a centre by 0.1 eV, or by 0.3 for an early metal's d and 0.7 for a metal's p."}, "notes": ["Our DFT code projects the states on free atoms' orbitals, made orthogonal by Löwdin's method, and our own script averages over energy, so counts and shares are approximate.", "A shell's centre is the mean energy of the middle 80% of its filled states, over all its element's atoms, and its marks are the means around their 10% and 90% points. Its count includes its share of the bonds, so a formally empty shell has one too.", "Energies are from the Fermi level, and states are counted down to −12 eV, or −17 for Ga 4s and Ga 4p. A shell may have gaps between its marks, so its centre is a mean and needn't be a level. Weight in a distant band can pull a mark far out, and the centre too.", "Densities of states are of both spins, and are converged to about 5%, except beside narrow peaks and in dips. Those at the Fermi level are averaged over about 0.1 eV, so beside a steep edge they take in its tail.", "The rest of the states lies in shells that aren't named, such as most elements' outer s, or in no orbital, as between the atoms. Most metals' empty p shells aren't projected on, so their neighbours' counts and shares take in part of that weight.", "The empty d shell of Ca is projected on for the shares, and not for the counts.", "The d shell of Ca is wide enough to take in part of the neighbours' states, so its weight at the Fermi level can be too high.", "These states are calculated without spin–orbit coupling, which would split Pt 5d."], "values": {"filled_shells": {"Pt 5d": {"electrons_per_atom": 8.9, "centre_eV": -4.15, "lower_mark_eV": -6.1, "upper_mark_eV": -2.2}, "Ga 4s": {"electrons_per_atom": 1.1, "centre_eV": -6.8, "lower_mark_eV": -10.2, "upper_mark_eV": -2.2}, "Ga 4p": {"electrons_per_atom": 2.3, "centre_eV": -3.69, "lower_mark_eV": -8.6, "upper_mark_eV": -0.8}}, "states_at_the_fermi_level_per_eV_per_atom": 0.26, "mean_states_per_eV_per_atom_in_ranges_from_the_fermi_level": {"−1.5 to 0 eV": 0.32, "−0.3 to 0 eV": 0.27, "0 to 0.3 eV": 0.23, "0 to 1.5 eV": 0.26}, "shares_at_the_fermi_level_percent": {"Ga 4p": 66, "Ga 4s": 15, "Ca 3d": 12, "Pt 5d": 3, "the rest": 4}, "states_at_the_fermi_level_per_eV_per_atom_of_its_element": {"Ca 3d": 0.2, "Pt 5d": 0.094, "Ga 4s": 0.052, "Ga 4p": 0.23}}, "structure": {"cell": {"a": 4.277, "c": 27.288}, "sites": [["Ca", "4e", 0, 0, 0.1447], ["Pt", "2a", 0, 0, 0], ["Ga", "4d", 0, 0.5, 0.25], ["Ga", "4e", 0, 0, 0.304], ["Ga", "4e", 0, 0, 0.3935], ["Ga", "8g", 0, 0.5, 0.052]], "relaxed_in": "r²SCAN", "starting_structure": "a guess, made by putting other elements into another crystal's structure, and relaxing or resizing it with learned potentials"}, "ground_state": {"method": "r²SCAN", "program": "our DFT code", "energy_above_hull_meV_per_atom": 0, "magnetic_order": "none"}, "notes_on_the_results": {"notes": ["Within 1.5 eV of the Fermi level the density of states, per eV and atom and averaged over about 0.1 eV, is highest (0.54) at the upper end of that range. Within 1.5 eV of the Fermi level it is lowest (0.17) at +0.65 eV."]}, "run_times": {"this_property": ["Our DFT code, r²SCAN single point with density of states, 2 runs (13 atoms, 9×9×9 k-mesh, 16×16×16 k-mesh for the density of states): 47 to 48 s each on 16 vCPUs (AMD EPYC).", "Of these, the runs added for the analysis of the shells (methods run: r²SCAN) used 13 vCPU-minutes.", "Of these, the runs added for the analysis of the Fermi level (methods run: r²SCAN) used 13 vCPU-minutes.", "A calculation may also rest on runs that weren't added for it."]}}